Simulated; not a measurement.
{"material": "Pnma Pt₃Ge₂(001) on P-3m1 HfS₂(0001)", "family": "metals on semiconductors and insulators", "design": {"substrate": "HfS2", "film": "Pt3Ge2", "fit": 1}, "method": "One abrupt interface between two stoichiometric slabs in vacuum, at 0 K, with the film strained to the substrate. Indices are on the axes of each space group's standard setting. Each crystal was relaxed beforehand in r²SCAN+rVV10 in VASP. The learned potential PET-MAD ranked its faces and endings, and with D3 chose the arrangement, and but for magnetic metals and some other magnets set the film's thinning and inner displacements and each slab's far face, which DFT holds as they are. r²SCAN+rVV10 in our DFT code (PAW, 480 eV, dipole correction) relaxed up to 6 Å on each side of the interface, and the same atoms of each slab alone, for up to three pairs of endings. The values are those of the pair with the highest work of separation less the cost of its two cuts, which is the potential's less what the bare slabs gain in DFT. Band edges are those of the unstrained bulk crystals in HSE06, plus any spin–orbit shift from r²SCAN in VASP, lined up by the atoms' potentials in each slab's middle, and followed to the interface along any field there.", "check_against_measurements": {"summary": "The barriers were compared with published measurements on 249 pairs, whatever face was measured and with a pair's two barriers related by its measured gap, and were 0.45 eV off for electrons and 0.53 for holes (root mean square), with the largest misses on wide gaps. Their differences between two substrates under one metal beat predicting none, though for electrons only narrowly without the gaps of over 5 eV, but those between two metals on one substrate didn't: they were 0.44 eV off against 0.38, though 70% of those measured at 0.2 eV or more had the right sign. The works were compared with those of 62 pairs, mostly from liquid drops on ceramics or glass and then raised by 28% (the median by which the solid metals' calculated surface energies exceed their liquids' measured surface tensions), and were 0.76 J/m² too high on average, most of all on nitrides, SiC and diamond, and their differences were worse than predicting none (1.04 against 0.54 J/m²). The dipole is unchecked. Where two metals' barriers were calculated to differ by 0.65 eV or more, the measured difference was typically a third of that, so a ranking of metals is the calculation's, and may not hold in real contacts. The 25 electron barriers that were calculated at 0.6 eV or less, with 1.5 eV or more for holes, were 0.5 eV too low on average. About a fifth of the library was added after this comparison: most of its magnets, ordered alloys and semimetals, every crystal of over 24 atoms, and those with Pr, Nd or a noble gas. Eleven electron barriers with those metals, seven of them Cr's, were then 0.77 eV off, or 0.43 without Cr on BN, which was 2.2 eV too low. Three more were stopped unfinished.", "properties": {"electron barrier": {"bar": "missed, with an error in a change of substrate of 0.63 eV, against a bar of 0.40 and 1.31 for predicting no change", "least_change_taken_as_resolved": "0.65 eV"}, "hole barrier": {"bar": "missed, with an error in a change of substrate of 0.80 eV, against a bar of 0.40 and 1.71 for predicting no change", "least_change_taken_as_resolved": "0.8 eV"}}, "failed": {"a barrier's change between two metals on one substrate": "an error of 0.44 eV, against a bar of 0.40 and 0.38 for predicting no change", "work of separation": "an error in a change of 1.04 J/m², against a bar of 0.45 and 0.54 for predicting no change"}}, "known_limit": "Against measurements of liquid metals on crystals with a gap, this method's works of separation did worse than predicting no change. They are those of ideal, clean faces, and can be many times the measured ones, above all on diamond, SiC and nitrides.", "warnings": ["Only those faces of Pt₃Ge₂ that have small cells were tried, so it may have one of lower energy.", "Nothing tests how far the two crystals would react in time, or whether this interface could be grown. Other faces, endings or oxygen contents can give very different values."], "caution": "Some of these results are doubtful; see the notes after them.", "substrate": {"formula": "HfS2", "space_group": "P-3m1", "lattice_lengths_A": [3.63, 3.63, 5.885], "face": "(0001)", "cells_in_the_ending": 1, "outer_planes_before_relaxing": "S, Hf at 1.4 Å, S at 2.9 Å", "on_the_relaxed_bare_face": "each element's outermost atom lies at a depth of 0.0 Å for S and 1.4 Å for Hf", "hse06_gap_eV": 1.85, "r2scan_rvv10_gap_without_spin_orbit_coupling_eV": 1.33, "spin_orbit_coupling_included": true, "bare_ionisation_energy_eV": 6.81, "bare_electron_affinity_eV": 4.96}, "film": {"formula": "Pt3Ge2", "space_group": "Pnma", "lattice_lengths_A": [12.284, 7.568, 6.879], "face": "(001)", "cells_in_the_ending": 1, "outer_planes_before_relaxing": "Ge, Pt₅Ge₃ at 1.7 Å, Pt at 1.9 Å (the cut goes through a plane of Pt₆Ge₄, and leaves it partly filled, with Ge)", "on_the_relaxed_bare_face": "each element's outermost atom lies at a depth of 0.0 Å for Ge and 1.5 Å for Pt", "note": "The lattice lengths are the unstrained crystal's, and the bare levels the strained film's.", "bare_work_function_eV": 4.86}, "fit": "1 cell of Pt₃Ge₂(001) on 8 of HfS₂(0001), with [010] along [11-20], in 91.3 Å² and 176 atoms; the film is strained by +2.4% and −4.1% in the plane and +1.8% along its normal", "values": {"electron_barrier_eV": 0.25, "hole_barrier_eV": 1.59, "work_of_separation_J_per_m2": 0.31, "shortest_distance_across_A": 2.27, "interface_dipole_eV": -0.35}, "standard_errors": {"electron_barrier_eV": 0.2, "hole_barrier_eV": 0.2, "interface_dipole_eV": 0.2}, "definitions": {"electron_barrier_eV": "The substrate's conduction edge less the Fermi level.", "hole_barrier_eV": "The Fermi level less the substrate's valence edge.", "work_of_separation_J_per_m2": "The energy to part the interface into two relaxed slabs, with the film still strained.", "shortest_distance_across_A": "The shortest distance between an atom of the substrate and one of the film.", "interface_dipole_eV": "How far joining raises the film's levels against the substrate's, from where a common vacuum level puts them.", "standard_errors": "Rough allowances for tied endings, a field in a slab, charge in r²SCAN's bands or a semimetal's gap on the k-mesh. They aren't statistical, and leave out the method's own error."}, "search": ["the learned potential PET-MAD, with D3's dispersion, relaxed 48 placings of 3 pairs of endings, and has a work of separation of 0.44 J/m² for this one", "HfS₂ ends, before relaxing and in one cell of its face, in S, Hf at 1.4 Å, S at 2.9 Å", "Pt₃Ge₂ ends, before relaxing and in one cell of its face, in Ge, Pt₅Ge₃ at 1.7 Å, Pt at 1.9 Å (the cut goes through a plane of Pt₆Ge₄, and leaves it partly filled, with Ge)"], "other_endings": ["in the same DFT with Pt₃Ge₂ ending in Ge₂, Pt₅Ge₂ at 1.7 Å, Pt at 1.9 Å (the cut goes through a plane of Pt₆Ge₄, and leaves it partly filled, with Ge₂), which ranks 0.12 J/m² behind: electron barrier 0.25 eV, hole barrier 1.59 eV, dipole −0.30 eV and work of separation 0.20 J/m², with a bare work function of 4.92 eV for Pt₃Ge₂ and Ge–S nearest across (its joined cell's furthest atom, of Ge, moved 0.46 Å; less sure, for charge in r²SCAN's own bands)", "in the same DFT with Pt₃Ge₂ ending in Ge₂, Pt₅Ge₂ at 1.7 Å, Pt at 1.9 Å (the cut goes through a plane of Pt₆Ge₄, and leaves it partly filled, with Ge₂), which ranks 0.13 J/m² behind: electron barrier 0.25 eV, hole barrier 1.59 eV, dipole −0.31 eV and work of separation 0.20 J/m², with a bare work function of 4.90 eV for Pt₃Ge₂ and Ge–S nearest across (its joined cell's furthest atom, of Ge, moved 0.43 Å; less sure, for charge in r²SCAN's own bands)"], "bonding": "shortest distance across 2.27 Å (Ge–S, the film's atom first); contacts within 1.17 times their covalent radii and 0.7 Å of both atoms' shortest: Ge–S 1.1 per nm² at 2.27 Å", "structure": {"cell_A": [[7.26, 0.0, 0.0], [0.0, 12.574, 0.0], [0.0, 0.0, 51.2]], "symbols": "S Hf S S Hf S S Hf S S Hf S S Hf S S Hf S S Hf S S Hf S S Hf S S Hf S S Hf S S Hf S S Hf S S Hf S S Hf S S Hf S S Hf S S Hf S S Hf S S Hf S S Hf S S Hf S S Hf S S Hf S S Hf S S Hf S S Hf S S Hf S S Hf S S Hf S S Hf S S Hf S Ge Pt Pt Pt Ge Ge Pt Pt Ge Pt Pt Ge Pt Pt Ge Ge Ge Pt Pt Pt Pt Pt Pt Ge Ge Ge Pt Pt Ge Pt Pt Ge Pt Pt Ge Ge Ge Pt Pt Pt Pt Pt Pt Ge Ge Ge Pt Pt Ge Pt Pt Ge Pt Pt Ge Ge Ge Pt Pt Pt Pt Pt Pt Ge Ge Ge Pt Pt Ge Pt Pt Ge Pt Pt Ge Ge Pt Pt Pt Ge", "substrate_atoms": 96, "positions_from_the_learned_potential_A": [[1.81, 1.04, 6.89], [7.25, 12.56, 8.32], [7.26, 2.09, 9.76], [1.81, 1.05, 12.77], [0.0, 0.0, 14.21], [-0.0, 2.1, 15.64], [1.81, 1.05, 18.66], [0.0, 0.0, 20.09], [-0.0, 2.1, 21.53], [1.84, 1.01, 24.58], [0.03, 12.56, 26.04], [7.25, 2.16, 27.39], [5.44, 1.04, 6.89], [3.62, 12.56, 8.32], [3.63, 2.09, 9.76], [5.44, 1.05, 12.77], [3.63, 0.0, 14.21], [3.63, 2.1, 15.64], [5.44, 1.05, 18.66], [3.63, 0.0, 20.09], [3.63, 2.1, 21.53], [5.46, 0.94, 24.52], [3.64, 12.57, 26.04], [3.68, 2.16, 27.42], [3.63, 4.18, 6.89], [1.81, 3.13, 8.32], [1.81, 5.23, 9.76], [3.63, 4.19, 12.77], [1.81, 3.14, 14.21], [1.81, 5.24, 15.64], [3.63, 4.19, 18.66], [1.81, 3.14, 20.09], [1.81, 5.24, 21.53], [3.62, 4.16, 24.44], [1.83, 3.14, 25.93], [1.86, 5.3, 27.31], [1.81, 7.33, 6.89], [7.25, 6.27, 8.32], [7.26, 8.38, 9.76], [1.81, 7.33, 12.77], [7.26, 6.29, 14.21], [-0.0, 8.38, 15.64], [1.81, 7.33, 18.66], [7.26, 6.29, 20.09], [-0.0, 8.38, 21.53], [1.82, 7.45, 24.4], [0.1, 6.36, 25.81], [0.03, 8.32, 27.42], [7.26, 4.18, 6.89], [5.44, 3.13, 8.32], [5.44, 5.23, 9.76], [7.26, 4.19, 12.77], [5.44, 3.14, 14.21], [5.44, 5.24, 15.64], [7.26, 4.19, 18.66], [5.44, 3.14, 20.09], [5.44, 5.24, 21.53], [0.02, 4.19, 24.48], [5.45, 3.04, 25.8], [5.45, 5.24, 27.13], [5.44, 7.33, 6.89], [3.62, 6.27, 8.32], [3.63, 8.38, 9.76], [5.44, 7.33, 12.77], [3.63, 6.29, 14.21], [3.63, 8.38, 15.64], [5.44, 7.33, 18.66], [3.63, 6.29, 20.09], [3.63, 8.38, 21.53], [5.49, 7.4, 24.46], [3.59, 6.34, 25.72], [3.66, 8.3, 27.37], [3.63, 10.47, 6.89], [1.81, 9.42, 8.32], [1.81, 11.52, 9.76], [3.63, 10.48, 12.77], [1.81, 9.43, 14.21], [1.81, 11.53, 15.64], [3.63, 10.48, 18.66], [1.81, 9.43, 20.09], [1.81, 11.53, 21.53], [3.65, 10.5, 24.59], [1.84, 9.48, 26.02], [1.84, 11.52, 27.51], [7.26, 10.47, 6.89], [5.44, 9.42, 8.32], [5.44, 11.52, 9.76], [7.26, 10.48, 12.77], [5.44, 9.43, 14.21], [5.44, 11.53, 15.64], [7.26, 10.48, 18.66], [5.44, 9.43, 20.09], [5.44, 11.53, 21.53], [0.03, 10.5, 24.59], [5.47, 9.44, 26.0], [5.47, 11.52, 27.49], [0.79, 11.38, 44.31], [2.76, 11.72, 42.87], [4.95, 0.71, 42.45], [0.49, 0.71, 42.59], [2.76, 1.67, 42.6], [0.73, 5.02, 42.7], [4.05, 9.38, 42.53], [1.27, 9.39, 42.67], [6.26, 8.45, 42.62], [6.26, 10.96, 42.7], [2.71, 5.46, 41.09], [2.69, 8.05, 41.02], [4.96, 7.03, 41.06], [0.46, 7.04, 41.24], [0.98, 11.32, 41.02], [4.38, 11.32, 40.95], [6.32, 2.07, 40.96], [4.05, 3.06, 40.99], [1.3, 3.07, 41.2], [6.31, 4.66, 40.87], [6.33, 10.91, 39.39], [4.09, 9.32, 39.2], [1.28, 9.29, 39.29], [6.32, 8.21, 39.28], [1.01, 5.04, 39.29], [4.36, 5.07, 39.28], [4.91, 0.74, 39.21], [0.46, 0.77, 39.28], [2.69, 1.84, 39.23], [2.67, 11.72, 39.11], [6.31, 4.63, 37.74], [6.31, 1.98, 37.53], [4.08, 3.05, 37.5], [1.29, 3.05, 37.5], [0.67, 11.31, 37.5], [4.7, 11.32, 37.5], [2.68, 8.12, 37.5], [4.92, 7.03, 37.5], [0.45, 7.02, 37.5], [2.68, 5.46, 37.31], [2.68, 11.74, 35.94], [4.92, 0.74, 35.76], [0.45, 0.74, 35.76], [2.68, 1.83, 35.76], [0.67, 5.03, 35.76], [4.7, 5.03, 35.76], [4.08, 9.34, 35.76], [1.29, 9.34, 35.76], [6.31, 8.26, 35.74], [6.31, 10.92, 35.53], [2.7, 5.44, 34.2], [2.69, 8.13, 34.04], [4.91, 7.07, 33.98], [0.46, 7.03, 34.07], [0.99, 11.37, 33.97], [4.35, 11.32, 33.97], [6.32, 1.91, 33.98], [4.09, 2.98, 33.98], [1.28, 3.03, 34.05], [6.31, 4.62, 33.87], [6.3, 10.95, 32.37], [4.05, 9.4, 32.03], [1.31, 9.36, 32.28], [6.31, 8.39, 32.33], [1.07, 5.1, 32.32], [4.29, 4.95, 32.29], [4.9, 0.74, 31.95], [0.41, 0.74, 32.2], [2.68, 1.76, 32.23], [2.65, 11.76, 32.18], [6.38, 4.63, 30.87], [6.38, 2.18, 30.66], [4.09, 3.08, 30.47], [1.35, 3.08, 30.7], [4.62, 11.32, 30.5], [2.58, 7.94, 30.69], [4.84, 7.03, 30.84], [0.38, 7.04, 30.76], [2.55, 5.44, 30.29], [4.72, 5.18, 29.25]], "relaxed_positions_A": [[1.81, 1.04, 6.89], [7.25, 12.56, 8.32], [7.26, 2.09, 9.76], [1.81, 1.05, 12.77], [0.0, 0.0, 14.21], [0.0, 2.1, 15.64], [1.81, 1.05, 18.66], [0.0, 0.0, 20.09], [0.0, 2.1, 21.53], [1.89, 1.03, 24.59], [0.09, 12.58, 26.05], [7.3, 2.16, 27.42], [5.44, 1.04, 6.89], [3.62, 12.56, 8.32], [3.63, 2.09, 9.76], [5.44, 1.05, 12.77], [3.63, 0.0, 14.21], [3.63, 2.1, 15.64], [5.44, 1.05, 18.66], [3.63, 0.0, 20.09], [3.63, 2.1, 21.53], [5.52, 0.97, 24.53], [3.7, 12.59, 26.06], [3.74, 2.16, 27.43], [3.63, 4.18, 6.89], [1.81, 3.13, 8.32], [1.81, 5.23, 9.76], [3.63, 4.19, 12.77], [1.81, 3.14, 14.21], [1.81, 5.24, 15.64], [3.63, 4.19, 18.66], [1.81, 3.14, 20.09], [1.81, 5.24, 21.53], [3.68, 4.19, 24.49], [1.89, 3.16, 25.98], [1.92, 5.3, 27.42], [1.81, 7.33, 6.89], [7.25, 6.27, 8.32], [7.26, 8.38, 9.76], [1.81, 7.33, 12.77], [7.26, 6.29, 14.21], [0.0, 8.38, 15.64], [1.81, 7.33, 18.66], [7.26, 6.29, 20.09], [0.0, 8.38, 21.53], [1.87, 7.43, 24.48], [0.14, 6.37, 25.91], [0.07, 8.36, 27.47], [7.26, 4.18, 6.89], [5.44, 3.13, 8.32], [5.44, 5.23, 9.76], [7.26, 4.19, 12.77], [5.44, 3.14, 14.21], [5.44, 5.24, 15.64], [7.26, 4.19, 18.66], [5.44, 3.14, 20.09], [5.44, 5.24, 21.53], [0.09, 4.21, 24.52], [5.51, 3.07, 25.83], [5.51, 5.24, 27.22], [5.44, 7.33, 6.89], [3.62, 6.27, 8.32], [3.63, 8.38, 9.76], [5.44, 7.33, 12.77], [3.63, 6.29, 14.21], [3.63, 8.38, 15.64], [5.44, 7.33, 18.66], [3.63, 6.29, 20.09], [3.63, 8.38, 21.53], [5.54, 7.39, 24.52], [3.66, 6.35, 25.82], [3.71, 8.34, 27.44], [3.63, 10.47, 6.89], [1.81, 9.42, 8.32], [1.81, 11.52, 9.76], [3.63, 10.48, 12.77], [1.81, 9.43, 14.21], [1.81, 11.53, 15.64], [3.63, 10.48, 18.66], [1.81, 9.43, 20.09], [1.81, 11.53, 21.53], [3.7, 10.5, 24.61], [1.89, 9.48, 26.07], [1.89, 11.56, 27.53], [7.26, 10.47, 6.89], [5.44, 9.42, 8.32], [5.44, 11.52, 9.76], [7.26, 10.48, 12.77], [5.44, 9.43, 14.21], [5.44, 11.53, 15.64], [7.26, 10.48, 18.66], [5.44, 9.43, 20.09], [5.44, 11.53, 21.53], [0.08, 10.5, 24.61], [5.52, 9.46, 26.03], [5.52, 11.55, 27.5], [0.72, 11.4, 44.31], [2.7, 11.73, 42.88], [4.88, 0.72, 42.45], [0.43, 0.73, 42.59], [2.69, 1.68, 42.6], [0.67, 5.04, 42.71], [3.99, 9.4, 42.54], [1.21, 9.41, 42.68], [6.2, 8.47, 42.62], [6.19, 10.98, 42.71], [2.65, 5.47, 41.09], [2.63, 8.06, 41.02], [4.89, 7.05, 41.06], [0.4, 7.06, 41.24], [0.92, 11.34, 41.02], [4.32, 11.34, 40.95], [6.26, 2.09, 40.97], [3.99, 3.08, 40.99], [1.24, 3.09, 41.2], [6.24, 4.68, 40.87], [6.26, 10.93, 39.4], [4.03, 9.34, 39.2], [1.22, 9.3, 39.29], [6.25, 8.23, 39.28], [0.95, 5.06, 39.29], [4.3, 5.09, 39.28], [4.85, 0.76, 39.21], [0.4, 0.79, 39.28], [2.62, 1.85, 39.23], [2.61, 11.73, 39.12], [6.25, 4.65, 37.74], [6.25, 2.0, 37.53], [4.02, 3.07, 37.5], [1.22, 3.06, 37.5], [0.61, 11.33, 37.5], [4.63, 11.33, 37.5], [2.62, 8.13, 37.5], [4.86, 7.05, 37.5], [0.38, 7.04, 37.51], [2.62, 5.47, 37.32], [2.62, 11.76, 35.95], [4.86, 0.76, 35.76], [0.38, 0.75, 35.77], [2.62, 1.84, 35.77], [0.61, 5.04, 35.77], [4.63, 5.05, 35.76], [4.02, 9.36, 35.76], [1.22, 9.35, 35.77], [6.25, 8.28, 35.74], [6.25, 10.94, 35.53], [2.62, 5.4, 34.23], [2.61, 8.12, 34.05], [4.84, 7.07, 33.98], [0.38, 7.06, 34.02], [0.93, 11.36, 34.0], [4.3, 11.39, 33.99], [6.25, 1.95, 34.0], [4.01, 2.98, 33.91], [1.25, 3.0, 34.01], [6.25, 4.64, 33.93], [6.25, 10.95, 32.42], [3.99, 9.37, 32.24], [1.26, 9.35, 32.29], [6.26, 8.38, 32.24], [1.08, 5.12, 32.27], [4.2, 5.07, 32.26], [4.85, 0.72, 32.08], [0.36, 0.73, 32.29], [2.63, 1.71, 32.17], [2.59, 11.72, 32.21], [6.34, 4.51, 31.06], [6.36, 2.05, 30.59], [4.09, 3.01, 30.47], [1.34, 3.02, 30.65], [4.53, 11.25, 30.58], [2.48, 7.99, 30.6], [4.74, 7.13, 30.72], [0.29, 6.98, 30.73], [2.52, 5.36, 30.22], [4.8, 5.15, 29.37]], "largest_force_eV_per_A": 0.065}, "notes_on_the_results": {"warnings": ["The Fermi level has reached r²SCAN's own conduction band, whose carriers hold it back, so the barriers are less sure. The edges are read just behind the relaxed atoms."]}, "run_times": ["structure search with the learned potential PET-MAD and D3 (176 atoms): 322 s on 16 vCPUs (AMD EPYC).", "r²SCAN+rVV10 potentials and edges of a bulk crystal in our DFT code (3 atoms): 5 s on 16 vCPUs (AMD EPYC).", "HSE06 band edges of a bulk crystal in our DFT code (3 atoms): 8 s on 16 vCPUs (AMD EPYC).", "r²SCAN+rVV10 relaxation of a slab in our DFT code, 7 runs (80 to 176 atoms): 28 to 892 s each on 16 vCPUs (AMD EPYC, Intel Xeon).", "r²SCAN+rVV10 single point of a slab in our DFT code, 3 runs (176 atoms): 416 to 889 s each on 60 vCPUs (AMD EPYC, Intel Xeon).", "r²SCAN+rVV10 single point of a slab in our DFT code, 4 runs (80 to 96 atoms): 166 to 281 s each on 16 vCPUs (AMD EPYC, Intel Xeon)."]}